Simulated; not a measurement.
{"property": "wetting of a surface by a metal: the energies of its first pseudomorphic layers", "metal": "Rh", "substrate": "Cu(100)", "series": ["Whole layers on Cu(100), by the metal", "Whole layers of Rh, by the substrate"], "slab": "The slab was cut from the bulk crystal, and its lowest 2 atoms are held. Its cell has 9 atoms.", "method": "Plane-wave PAW DFT, with a dipole correction, a 19×19 k-mesh and 0.15 eV of Gaussian smearing, from which the energies are extrapolated to none. r²SCAN+rVV10 (cutoff 450 eV) chose the structures. PBEsol (420 eV), rev-vdW-DF2 (420 eV) and RPBE (420 eV) relaxed those again wherever they give a value, with no wider search. Each of these has its own lattice constant. In the DFT code each final energy had a search for lower electronic states with collinear spins, which doesn't try every magnetic order. There is no spin–orbit, zero-point or thermal term, and no vibrations were calculated. The free atom is in each method's lowest state, which needn't be the real atom's.", "search": "Each layer has one atom in the face's smallest cell. It was relaxed from each deep hollow of the best stack so far. Each method then relaxed the best again from a shifted start with no symmetry, while the other places may be saddles. The buried layer began as the first, with its atom and the substrate's top one swapped. The face's smallest cell allows nothing with a longer period, such as a slightly denser or looser layer, a dislocation, a ripple, or an alloy or antiferromagnetic order within a layer, any of which could lie lower. The clean face is unreconstructed too, which favours wetting where the real one reconstructs.", "definitions": "A layer's energy is the best stack's with it less the best without it, for each atom, over the unstrained bulk metal. If the first is negative, a whole layer is lower than large islands on this bare surface, so the metal wets it in equilibrium. If it's positive, this pseudomorphic layer alone doesn't wet.", "known_errors": "This method missed our own mark against measurements. In r²SCAN+rVV10 the first layer's sign gave the observed growth in 29 of 35 pairs, and wrongly said 'wets' in 1 and 'does not wet' in 5, while guessing that metals alone are wetted gets 29. Most of the latter misses are cobalt's. Real growth needn't be in equilibrium, and no nitride or carbide was among those pairs. On twelve of their own faces, metals' layers, which should be zero, were within 0.04 eV of it (about 1% of their cohesive energies). The smallest cell can hold a layer that isn't stable. Growing a stack layer by layer can miss a lower one. ", "layers'_energies_over_the_bulk_metal_eV": {"layer 1": {"r²SCAN+rVV10": 0.45, "PBEsol": 0.54, "rev-vdW-DF2": 0.54, "RPBE": 0.46}, "layer 2": {"r²SCAN+rVV10": 0.31, "PBEsol": 0.21, "rev-vdW-DF2": 0.18, "RPBE": 0.14}, "layer 3": {"r²SCAN+rVV10": 0.12, "PBEsol": 0.11, "rev-vdW-DF2": 0.08, "RPBE": 0.04}}, "agreement_on_the_sign": {"layer 1": "all 4 methods agree", "layer 2": "all 4 methods agree", "layer 3": "too close to tell, as a value is within 0.04 eV of zero"}, "first_layer's_change_of_the_surface_energy_J_per_m2": {"r²SCAN+rVV10": 1.13, "PBEsol": 1.36, "rev-vdW-DF2": 1.32, "RPBE": 1.08}, "first_layer's_binding_against_free_atoms_eV": {"r²SCAN+rVV10": 5.34, "PBEsol": 6.14, "rev-vdW-DF2": 5.58, "RPBE": 4.53}, "first_layer_buried_under_the_substrate's_top_layer_over_lying_on_it_eV": {"r²SCAN+rVV10": -0.12, "PBEsol": -0.18, "rev-vdW-DF2": -0.21, "RPBE": -0.19}, "free_atom's_unpaired_electrons": {"r²SCAN+rVV10": 3.0, "PBEsol": 3.0, "rev-vdW-DF2": 3.0, "RPBE": 3.0}, "bulk_metal_cohesive_energy_eV": {"r²SCAN+rVV10": 5.79, "PBEsol": 6.68, "rev-vdW-DF2": 6.11, "RPBE": 4.99}, "in_r²SCAN+rVV10": {"surface_cell_ang": [[2.518, 0.0], [0.0, 2.518]], "bulk_metal": "fcc, with a = 3.788 Å", "principal_strains_of_the_layers_percent": {"against its own fcc (100)": [-6.0, -6.0]}, "clean_slab": {"work_function_eV": 4.64}, "with 1 layer": {"neighbours_beneath_from_the_first_layer_up": ["4 Cu at 2.63 Å, and straight above Cu at a depth of 3.73 Å"], "bader_charges_from_the_first_layer_up_e": [-0.12], "Hirshfeld_moments_from_the_first_layer_up_muB": [0.88], "top_layer's_d_band_centre_within_-10_to_8_eV_of_the_Fermi_level_eV": -1.92, "work_function_eV": 5.33, "atoms_ang": ["Cu 0.000 0.000 2.000", "Cu 1.259 1.259 3.780", "Cu 0.000 0.000 5.568", "Cu 1.259 1.259 7.354", "Cu 0.000 0.000 9.136", "Cu 1.259 1.259 10.919", "Cu 0.000 0.000 12.700", "Cu 1.259 1.259 14.478", "Cu 0.000 0.000 16.268", "Rh 1.259 1.259 18.205"]}, "with 2 layers": {"neighbours_beneath_from_the_first_layer_up": ["4 Cu at 2.64 Å, and straight above Cu at a depth of 3.73 Å", "4 Rh at 2.64 Å, and straight above Cu at a depth of 3.90 Å"], "bader_charges_from_the_first_layer_up_e": [-0.06, -0.03], "Hirshfeld_moments_from_the_first_layer_up_muB": [0.0, 0.0], "top_layer's_d_band_centre_within_-10_to_8_eV_of_the_Fermi_level_eV": -2.06, "work_function_eV": 5.42, "atoms_ang": ["Cu 0.000 0.000 2.000", "Cu 1.259 1.259 3.780", "Cu 0.000 0.000 5.568", "Cu 1.259 1.259 7.353", "Cu 0.000 0.000 9.136", "Cu 1.259 1.259 10.918", "Cu 0.000 0.000 12.698", "Cu 1.259 1.259 14.475", "Cu 0.000 0.000 16.252", "Rh 1.259 1.259 18.206", "Rh 2.518 2.518 20.152"]}, "with 3 layers": {"neighbours_beneath_from_the_first_layer_up": ["4 Cu at 2.64 Å, and straight above Cu at a depth of 3.72 Å", "4 Rh at 2.66 Å, and straight above Cu at a depth of 3.92 Å", "4 Rh at 2.66 Å, and straight above Rh at a depth of 3.95 Å"], "bader_charges_from_the_first_layer_up_e": [-0.09, 0.05, -0.04], "Hirshfeld_moments_from_the_first_layer_up_muB": [0.0, 0.0, 0.0], "top_layer's_d_band_centre_within_-10_to_8_eV_of_the_Fermi_level_eV": -2.04, "work_function_eV": 5.15, "atoms_ang": ["Cu 0.000 0.000 2.000", "Cu 1.259 1.259 3.780", "Cu 0.000 0.000 5.567", "Cu 1.259 1.259 7.351", "Cu 0.000 0.000 9.133", "Cu 1.259 1.259 10.914", "Cu 0.000 0.000 12.694", "Cu 1.259 1.259 14.469", "Cu 0.000 0.000 16.245", "Rh 1.259 1.259 18.191", "Rh 2.518 2.518 20.169", "Rh 3.777 3.777 22.144"]}, "with the buried layer": {"top_atoms_ang": ["Cu 0.000 0.000 12.691", "Cu 1.259 1.259 14.475", "Rh 0.000 0.000 16.425", "Cu 1.259 1.259 18.326"]}}, "run_times": ["r²SCAN+rVV10 relaxation of a bulk metal in the DFT code, 2 runs (1 atoms): 8 to 9 s each on 8 vCPUs (AMD EPYC).", "r²SCAN+rVV10 relaxation of a clean slab (9 atoms): 85 s on 16 vCPUs (AMD EPYC).", "r²SCAN+rVV10 relaxation of whole layers, with the search for lower states, in the DFT code, 4 runs (10 to 12 atoms): 171 to 346 s each on 8 vCPUs (AMD EPYC).", "r²SCAN+rVV10 relaxation of whole layers from a shifted start, with no symmetry, in the DFT code, 8 runs (10 to 12 atoms): 57 to 107 s each on 8 vCPUs (AMD EPYC).", "PBEsol relaxation of a bulk metal in the DFT code, 2 runs (1 atoms): 7 to 8 s each on 8 vCPUs (AMD EPYC).", "PBEsol relaxation of a clean slab (9 atoms): 9 s on 16 vCPUs (AMD EPYC).", "PBEsol relaxation of whole layers, with the search for lower states, in the DFT code, 4 runs (10 to 12 atoms): 60 to 116 s each on 8 vCPUs (AMD EPYC).", "PBEsol relaxation of whole layers from a shifted start, with no symmetry, in the DFT code, 4 runs (10 to 12 atoms): 32 to 92 s each on 8 vCPUs (AMD EPYC).", "rev-vdW-DF2 relaxation of a bulk metal in the DFT code, 2 runs (1 atoms): 8 s each on 8 vCPUs (AMD EPYC).", "rev-vdW-DF2 relaxation of a clean slab (9 atoms): 8 s on 16 vCPUs (AMD EPYC).", "rev-vdW-DF2 relaxation of whole layers, with the search for lower states, in the DFT code, 4 runs (10 to 12 atoms): 72 to 92 s each on 8 vCPUs (AMD EPYC).", "rev-vdW-DF2 relaxation of whole layers from a shifted start, with no symmetry, in the DFT code, 4 runs (10 to 12 atoms): 43 to 90 s each on 8 vCPUs (AMD EPYC).", "RPBE relaxation of a bulk metal in the DFT code, 2 runs (1 atoms): 6 to 8 s each on 8 vCPUs (AMD EPYC).", "RPBE relaxation of a clean slab (9 atoms): 9 s on 16 vCPUs (AMD EPYC).", "RPBE relaxation of whole layers, with the search for lower states, in the DFT code, 4 runs (10 to 12 atoms): 71 to 137 s each on 8 vCPUs (AMD EPYC).", "RPBE relaxation of whole layers from a shifted start, with no symmetry, in the DFT code, 4 runs (10 to 12 atoms): 51 to 78 s each on 8 vCPUs (AMD EPYC).", "r²SCAN+rVV10 single point of a clean slab, with the search for lower states, in the DFT code (9 atoms): 59 s on 16 vCPUs (AMD EPYC).", "r²SCAN+rVV10 states of a free atom in the DFT code (1 atoms): 35 s on 8 vCPUs (AMD EPYC).", "PBEsol single point of a clean slab, with the search for lower states, in the DFT code (9 atoms): 33 s on 16 vCPUs (AMD EPYC).", "PBEsol states of a free atom in the DFT code (1 atoms): 15 s on 8 vCPUs (AMD EPYC).", "rev-vdW-DF2 single point of a clean slab, with the search for lower states, in the DFT code (9 atoms): 34 s on 16 vCPUs (AMD EPYC).", "rev-vdW-DF2 states of a free atom in the DFT code (1 atoms): 26 s on 8 vCPUs (AMD EPYC).", "RPBE single point of a clean slab, with the search for lower states, in the DFT code (9 atoms): 40 s on 16 vCPUs (AMD EPYC).", "RPBE states of a free atom in the DFT code (1 atoms): 13 s on 8 vCPUs (AMD EPYC)."]}